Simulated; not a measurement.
{"material": "amorphous Ge₁₉Sb₅Te₆₆.₉Se₉.₁", "family": "chalcogenide glasses", "design": {"Ge": 19, "As": 0, "Sb": 5, "Si": 0, "Ga": 0, "chalcogens": {"Te": 88, "Se": 12}}, "nominal_atomic_percent": {"Ge": 19, "Sb": 5, "Te": 66.88, "Se": 9.12}, "method": "One small cell of this glass, which a learned potential quenched from the melt. r²SCAN-D3 in the DFT code relaxed the atoms without spin, in a cell whose volume the potential had set, and HSE06 was run on the result. A gap lies between a cell's highest filled and lowest empty levels at Γ. The gap without tail states leaves about four orbitals per hundred atoms out of each band. The formation energy is from the elements' crystals, with no correction. The quench is many orders of magnitude faster than any real melt's, and the glass has no hydrogen or pores, so a deposited film may be denser or lighter. This composition may crystallise or unmix when it is really melted. In tests r²SCAN-D3 lowered the potential's resting cells by 20 to 75 meV/atom, so the potential's structures are approximate.", "check_against_measurements": "None of these values has been checked against measurements.", "atoms_in_the_cell": {"Ge": 15, "Sb": 4, "Se": 7, "Te": 53}, "shows_crystalline_order": false, "formation_energy_ev_per_atom": 0.024, "r2scan_gap_ev": 0.722, "r2scan_gap_without_tail_states_ev": 0.996, "hse06_gap_ev": 0.981, "hse06_gap_without_tail_states_ev": 1.317, "relaxation": {"converged": true, "steps": 14, "energy_change_ev": -2.458, "largest_force_left_ev_per_angstrom": 0.047}, "structure_from_the_learned_potential": {"cubic_cell_side_angstrom": 14.042, "positions_angstrom": {"Ge": [[0.624, 4.431, 2.11], [12.063, 2.039, 8.83], [11.519, 5.761, 3.619], [4.418, 13.15, 6.793], [9.421, 2.999, 2.334], [1.528, 6.402, 8.558], [4.007, 5.027, 1.01], [11.9, 10.17, 8.884], [7.305, 3.044, 1.087], [8.918, 3.216, 4.724], [5.534, 1.056, 4.149], [8.513, 1.879, 8.164], [13.666, 13.193, 11.093], [3.959, 11.154, 0.047], [0.266, 2.799, 9.525]], "Sb": [[2.758, 10.819, 4.59], [3.722, 11.978, 10.372], [10.434, 0.774, 13.339], [6.728, 5.313, 10.289]], "Se": [[13.565, 4.715, 4.195], [3.761, 10.91, 7.019], [3.753, 13.108, 12.76], [10.371, 0.872, 1.931], [10.66, 4.904, 1.562], [2.915, 7.135, 0.584], [4.335, 0.076, 8.964]], "Te": [[0.163, 5.204, 10.454], [7.952, 13.86, 9.679], [8.132, 12.854, 13.356], [10.067, 3.649, 9.306], [4.088, 5.376, 11.317], [0.794, 8.8, 11.342], [9.316, 11.468, 3.229], [6.177, 2.948, 7.717], [9.656, 0.885, 5.878], [1.377, 1.081, 11.136], [12.347, 1.709, 6.255], [5.417, 11.584, 2.199], [9.262, 8.8, 3.988], [5.785, 0.963, 1.55], [0.022, 11.343, 5.376], [5.208, 9.238, 12.756], [5.873, 8.793, 2.109], [6.276, 10.776, 10.702], [10.57, 6.231, 11.775], [5.863, 7.19, 8.282], [1.461, 2.738, 7.188], [8.3, 2.944, 12.663], [8.552, 7.979, 8.01], [11.912, 8.319, 3.392], [3.208, 4.861, 7.307], [6.342, 1.43, 11.318], [6.77, 13.273, 5.598], [0.469, 6.388, 0.373], [3.1, 0.423, 4.916], [0.467, 13.178, 7.365], [10.849, 11.312, 6.768], [9.363, 10.776, 0.549], [9.935, 5.382, 5.665], [6.516, 5.512, 1.432], [1.696, 10.236, 1.051], [0.165, 7.705, 6.768], [0.736, 12.836, 1.251], [2.947, 7.984, 4.904], [12.735, 12.425, 13.479], [11.79, 8.571, 12.661], [11.362, 13.869, 10.005], [5.758, 8.111, 4.797], [11.853, 7.636, 8.234], [13.992, 2.196, 0.939], [0.381, 11.055, 9.483], [8.279, 10.721, 7.686], [2.98, 3.999, 3.133], [3.053, 8.196, 9.715], [12.449, 3.066, 12.921], [3.851, 3.287, 13.096], [10.493, 10.47, 11.078], [7.992, 7.188, 12.037], [6.258, 3.568, 4.915]]}}, "structure_relaxed_by_dft": {"cubic_cell_side_angstrom": 14.042, "positions_angstrom": {"Ge": [[0.693, 4.277, 1.989], [12.055, 2.137, 8.985], [11.649, 5.717, 3.413], [4.62, 13.14, 6.915], [9.562, 2.937, 2.396], [1.278, 6.508, 8.397], [4.213, 4.791, 1.085], [11.556, 10.086, 8.953], [7.461, 2.838, 1.132], [9.043, 3.483, 4.763], [6.175, 1.016, 4.227], [8.475, 1.828, 8.159], [13.755, 13.012, 10.904], [4.048, 11.179, 0.108], [0.215, 2.883, 9.772]], "Sb": [[2.823, 10.938, 4.616], [3.595, 11.969, 10.411], [10.713, 0.799, 13.424], [6.445, 5.537, 10.375]], "Se": [[13.549, 4.469, 4.036], [3.458, 11.086, 7.178], [3.671, 13.117, 12.831], [10.893, 1.032, 2.084], [10.471, 4.929, 1.492], [3.266, 6.997, 0.989], [4.188, 0.114, 9.071]], "Te": [[0.114, 5.394, 10.548], [7.993, 13.783, 9.702], [8.429, 13.074, 13.621], [9.967, 3.669, 9.31], [3.764, 5.497, 11.269], [0.545, 8.627, 11.214], [10.154, 11.597, 3.499], [6.118, 2.799, 7.637], [9.691, 1.147, 5.902], [1.359, 0.997, 11.171], [12.503, 2.249, 6.394], [5.865, 11.57, 1.949], [9.983, 8.905, 3.98], [5.614, 1.119, 1.532], [0.048, 11.651, 4.719], [4.679, 9.187, 12.551], [6.157, 8.787, 2.23], [6.079, 10.674, 10.662], [10.178, 6.239, 11.932], [5.759, 7.167, 8.189], [1.345, 2.559, 7.341], [8.515, 2.845, 12.739], [8.599, 7.411, 8.096], [12.4, 8.107, 2.728], [2.777, 4.919, 6.966], [6.489, 1.392, 11.326], [7.039, 12.773, 6.051], [0.837, 6.392, 0.419], [3.645, 0.547, 4.965], [13.685, 12.938, 7.094], [10.343, 11.522, 7.113], [9.754, 11.027, 0.768], [10.068, 5.748, 5.521], [6.661, 5.26, 1.841], [1.767, 10.394, 1.267], [13.679, 7.693, 6.727], [0.481, 12.831, 1.17], [2.498, 8.123, 4.701], [12.755, 12.082, 13.263], [11.476, 8.5, 12.751], [11.418, 13.923, 10.108], [5.27, 8.152, 4.76], [11.613, 7.503, 8.581], [0.332, 2.321, 0.319], [0.095, 10.846, 9.049], [7.837, 10.243, 7.334], [2.97, 3.644, 3.037], [2.845, 8.231, 9.612], [12.543, 3.529, 12.751], [4.169, 3.314, 12.96], [10.285, 10.516, 11.203], [7.58, 7.242, 12.343], [6.405, 3.829, 5.011]]}}, "run_times": ["a learned potential's quench at 0.5 K/ps in LAMMPS, 4 melts to a run, 4 runs (399 to 401 atoms): 7,487 to 7,600 s each on 4 vCPUs (AMD EPYC).", "a learned potential's quench of 6 small cells in LAMMPS (79 atoms): 313 s on 4 vCPUs (AMD EPYC).", "r²SCAN-D3 relaxation, 6 runs (79 to 80 atoms): 140 to 1,309 s each on 16 vCPUs (AMD EPYC, Intel Xeon).", "r²SCAN-D3 single point, 6 runs (79 to 80 atoms): 14 to 25 s each on 16 vCPUs (AMD EPYC, Intel Xeon).", "HSE06 single point, 6 runs (79 to 80 atoms): 35 to 90 s each on 16 vCPUs (AMD EPYC, Intel Xeon)."]}